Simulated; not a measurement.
{"material": "P-1 In₄Sn₃O₁₂(01-1) on P-3m1 HfS₂(0001)", "family": "junctions of semiconductors and insulators", "design": {"substrate": "HfS2", "film": "In4Sn3O12", "fit": 1}, "method": "One abrupt interface between two stoichiometric slabs in vacuum, at 0 K, with the film strained to the substrate. Indices are on the axes of each space group's standard setting. Each crystal was relaxed beforehand in r²SCAN+rVV10 in VASP. The learned potential PET-MAD ranked its faces and endings, and with D3 chose the arrangement, and but for magnetic metals and some other magnets set the film's thinning and inner displacements and each slab's far face, which DFT holds as they are. r²SCAN+rVV10 in our DFT code (PAW, 480 eV, dipole correction) relaxed up to 6 Å on each side of the interface, and the same atoms of each slab alone, for up to three pairs of endings. The values are those of the pair with the highest work of separation less the cost of its two cuts, which is the potential's less what the bare slabs gain in DFT. Band edges are those of the unstrained bulk crystals in HSE06, plus any spin–orbit shift from r²SCAN in VASP, lined up by the atoms' potentials in each slab's middle, and followed to the interface along any field there.", "check_against_measurements": {"summary": "The valence offsets were compared with published measurements on 103 pairs, whatever face was measured, and the conduction offsets on 40, many of them derived from measured gaps. They were 0.91 and 0.93 eV off (root mean square). Half of the valence offsets were within 0.38 eV, but 19 missed by over 1 eV, and the worst by 3.9 eV. Sorted afterwards, those with a face that is said to be made neutral by a partly filled plane, or with a warning of a field, did no better than predicting no change, and those with a gap of over 6 eV were about 1.2 eV off. The work and the dipole are unchecked. About a fifth of the library was added after this comparison: most of its magnets, ordered alloys and semimetals, every crystal of over 24 atoms, and those with Pr, Nd or a noble gas.", "properties": {"valence offset": {"bar": "missed, with a mean error in a change of 0.92 eV, against a bar of 0.35 and 1.76 for predicting no change", "least_change_taken_as_resolved": "0.95 eV"}, "conduction offset": {"bar": "missed, with a mean error in a change of 0.70 eV, against a bar of 0.35 and 1.42 for predicting no change", "least_change_taken_as_resolved": "0.95 eV"}}}, "warnings": ["Only those faces of In₄Sn₃O₁₂ that have small cells were tried, so it may have one of lower energy.", "In₄Sn₃O₁₂ is an ordered cell, which stands for a crystal whose mixed atoms are usually disordered.", "Nothing tests how far the two crystals would react in time, or whether this interface could be grown. Other faces, endings or oxygen contents can give very different values."], "substrate": {"formula": "HfS2", "space_group": "P-3m1", "lattice_lengths_A": [3.63, 3.63, 5.885], "face": "(0001)", "cells_in_the_ending": 1, "outer_planes_before_relaxing": "S, Hf at 1.4 Å, S at 2.9 Å", "on_the_relaxed_bare_face": "each element's outermost atom lies at a depth of 0.0 Å for S and 1.4 Å for Hf", "hse06_gap_eV": 1.85, "r2scan_rvv10_gap_without_spin_orbit_coupling_eV": 1.33, "spin_orbit_coupling_included": true, "bare_ionisation_energy_eV": 6.81, "bare_electron_affinity_eV": 4.96}, "film": {"formula": "In4Sn3O12", "space_group": "P-1", "lattice_lengths_A": [6.178, 6.266, 12.492], "face": "(01-1)", "cells_in_the_ending": 1, "outer_planes_before_relaxing": "O₄, O₂ at 0.6 Å, InSn₃ at 0.9 Å, In₃O at 1.2 Å", "on_the_relaxed_bare_face": "each element's outermost atom lies at a depth of 0.0 Å for O, 0.8 Å for In and 1.0 Å for Sn", "note": "The lattice lengths are the unstrained crystal's, and the bare levels the strained film's.", "hse06_gap_eV": 2.78, "r2scan_rvv10_gap_without_spin_orbit_coupling_eV": 1.78, "spin_orbit_coupling_included": true, "bare_ionisation_energy_eV": 8.17, "bare_electron_affinity_eV": 5.39}, "fit": "1 cell of In₄Sn₃O₁₂(01-1) on 7 of HfS₂(0001), with [100] along [1-100], in 79.9 Å² and 236 atoms; the film is strained by +1.8% and +0.4% in the plane and −1.2% along its normal", "values": {"valence_offset_eV": -1.38, "conduction_offset_eV": -0.44, "work_of_separation_J_per_m2": 0.6, "shortest_distance_across_A": 2.0, "interface_dipole_eV": -0.02, "alignment": "staggered (type II), with the lower conduction edge in In₄Sn₃O₁₂ and the higher valence edge in HfS₂"}, "standard_errors": {}, "definitions": {"valence_offset_eV": "The film's valence edge less the substrate's.", "conduction_offset_eV": "The film's conduction edge less the substrate's.", "work_of_separation_J_per_m2": "The energy to part the interface into two relaxed slabs, with the film still strained.", "shortest_distance_across_A": "The shortest distance between an atom of the substrate and one of the film.", "interface_dipole_eV": "How far joining raises the film's levels against the substrate's, from where a common vacuum level puts them."}, "search": ["the learned potential PET-MAD, with D3's dispersion, relaxed 32 placings of 2 pairs of endings, and has a work of separation of 0.57 J/m² for this one", "HfS₂ ends, before relaxing and in one cell of its face, in S, Hf at 1.4 Å, S at 2.9 Å", "In₄Sn₃O₁₂ ends, before relaxing and in one cell of its face, in O₄, O₂ at 0.6 Å, InSn₃ at 0.9 Å, In₃O at 1.2 Å"], "other_endings": ["in the same DFT with In₄Sn₃O₁₂ ending in O₂, O₃ at 0.4 Å, In₃O at 0.9 Å, InSn₃ at 1.2 Å, which ranks 0.03 J/m² behind: valence offset −1.35 eV, conduction offset −0.42 eV, dipole −0.14 eV and work of separation 0.60 J/m², with a bare ionisation energy of 8.02 eV for In₄Sn₃O₁₂ and O–Hf nearest across (its joined cell's furthest atom, of Hf, moved 1.07 Å; less sure, for the start of a reaction or of mixing)"], "bonding": "shortest distance across 2.00 Å (O–Hf, the film's atom first); contacts within 1.17 times their covalent radii and 0.7 Å of both atoms' shortest: O–Hf 1.3 per nm² at 2.00 Å, In–S 2.5 per nm² at 2.79–2.89 Å", "structure": {"cell_A": [[0.0, 6.287, 0.0], [-12.704, -3.144, 0.0], [0.0, 0.0, 60.48]], "symbols": "S Hf S S Hf S S Hf S S Hf S S Hf S S Hf S S Hf S S Hf S S Hf S S Hf S S Hf S S Hf S S Hf S S Hf S S Hf S S Hf S S Hf S S Hf S S Hf S S Hf S S Hf S S Hf S S Hf S S Hf S S Hf S S Hf S S Hf S S Hf S O O O O O O In Sn Sn Sn In In In O O O O O O O O O O O O In In In Sn Sn Sn In O O O O O O O O O O O O In Sn Sn Sn In In In O O O O O O O O O O O O In In In Sn Sn Sn In O O O O O O O O O O O O In Sn Sn Sn In In In O O O O O O O O O O O O In In In Sn Sn Sn In O O O O O O O O O O O O In Sn Sn Sn In In In O O O O O O O O O O O O In In In Sn Sn Sn In O O O O O O", "substrate_atoms": 84, "positions_from_the_learned_potential_A": [[-9.08, 1.04, 7.8], [-10.89, -0.01, 9.23], [-10.89, 2.09, 10.67], [-9.07, 1.05, 13.68], [-10.89, -0.0, 15.12], [-10.89, 2.1, 16.55], [-9.07, 1.05, 19.57], [-10.89, -0.0, 21.0], [-10.89, 2.1, 22.44], [-9.06, 1.01, 25.43], [-10.91, -0.0, 26.84], [-10.97, 2.11, 28.25], [-5.45, 1.04, 7.8], [-7.27, -0.01, 9.23], [-7.26, 2.09, 10.67], [-5.44, 1.05, 13.68], [-7.26, -0.0, 15.12], [-7.26, 2.1, 16.55], [-5.44, 1.05, 19.57], [-7.26, -0.0, 21.0], [-7.26, 2.1, 22.44], [-5.49, 1.25, 25.77], [-7.26, -0.05, 26.91], [-7.67, 1.97, 28.43], [-7.26, 4.18, 7.8], [-9.08, 3.13, 9.23], [-9.08, -1.06, 10.67], [-7.26, 4.19, 13.68], [-9.07, 3.14, 15.12], [-9.07, -1.05, 16.55], [-7.26, 4.19, 19.57], [-9.07, 3.14, 21.0], [-9.07, -1.05, 22.44], [-7.13, 4.1, 25.7], [-9.1, 3.15, 26.78], [-9.16, -1.09, 28.36], [-1.82, 1.04, 7.8], [-3.64, -0.01, 9.23], [-3.63, 2.09, 10.67], [-1.81, 1.05, 13.68], [-3.63, -0.0, 15.12], [-3.63, 2.1, 16.55], [-1.81, 1.05, 19.57], [-3.63, -0.0, 21.0], [-3.63, 2.1, 22.44], [-1.86, 1.02, 25.32], [-3.66, -0.06, 26.81], [-3.25, 1.96, 28.34], [-3.63, 4.18, 7.8], [-5.45, 3.13, 9.23], [-5.45, -1.06, 10.67], [-3.63, 4.19, 13.68], [-5.44, 3.14, 15.12], [-5.44, -1.05, 16.55], [-3.63, 4.19, 19.57], [-5.44, 3.14, 21.0], [-5.44, -1.05, 22.44], [-3.82, 4.09, 25.6], [-5.47, 3.01, 27.88], [-5.43, -0.86, 28.43], [-10.89, -2.1, 7.8], [-0.01, 6.27, 9.23], [-0.0, 2.09, 10.67], [-10.89, -2.1, 13.68], [0.0, 0.0, 15.12], [-0.0, 2.1, 16.55], [-10.89, -2.1, 19.57], [0.0, 0.0, 21.0], [-0.0, 2.1, 22.44], [-10.89, -2.07, 25.36], [-0.05, 0.0, 26.74], [-0.0, 2.06, 28.2], [-0.0, 4.18, 7.8], [-1.82, 3.13, 9.23], [-1.82, 5.23, 10.67], [-0.0, 4.19, 13.68], [-1.81, 3.14, 15.12], [-1.81, 5.24, 16.55], [-0.0, 4.19, 19.57], [-1.81, 3.14, 21.0], [-1.81, 5.24, 22.44], [-12.65, 1.04, 25.33], [-1.83, 3.17, 26.68], [-1.77, 5.2, 28.18], [-3.71, 0.16, 52.68], [-5.38, 3.29, 52.48], [-2.15, 3.17, 52.22], [-7.46, -0.09, 52.42], [-10.47, -0.17, 52.2], [-9.16, 3.21, 52.18], [-5.53, 1.11, 51.9], [-2.23, 1.2, 51.64], [-8.94, 1.12, 51.7], [-10.91, -2.1, 51.67], [-7.1, 4.19, 51.64], [-0.25, 3.91, 51.57], [-3.76, 4.45, 51.65], [-0.13, 1.7, 51.82], [-11.46, 2.24, 51.21], [-1.72, 5.6, 51.06], [-7.19, 2.05, 50.88], [-3.93, 1.73, 50.62], [-5.46, -0.82, 50.66], [-9.3, 0.92, 49.72], [-10.87, -1.8, 49.67], [-7.59, 4.37, 49.47], [-0.21, 3.86, 49.42], [-3.4, 4.13, 49.35], [-1.72, 1.43, 49.23], [-11.03, 1.97, 49.01], [-1.84, 5.47, 48.91], [-7.56, 2.27, 48.77], [-3.7, 2.21, 48.72], [-5.63, -1.16, 48.67], [-12.54, -1.11, 48.6], [-9.14, -0.93, 48.52], [-5.58, 3.02, 48.34], [-4.11, 0.21, 48.18], [-7.12, 0.32, 48.04], [-12.5, 3.14, 47.99], [-9.44, 2.93, 47.87], [-10.94, 0.04, 47.77], [-1.93, 5.25, 46.81], [-3.44, 2.4, 46.72], [-0.4, 2.17, 46.61], [-5.72, -1.26, 46.55], [-8.7, -1.15, 46.39], [-7.3, 2.33, 46.18], [-3.7, -0.03, 46.05], [-0.3, 0.15, 45.94], [-7.17, 0.22, 45.94], [-9.18, 3.17, 45.85], [-5.3, 3.09, 45.79], [-11.09, -0.15, 45.71], [-1.87, 3.37, 45.62], [-11.09, -2.35, 45.51], [-9.54, 1.24, 45.25], [-12.63, 1.42, 45.22], [-5.28, 0.99, 45.14], [-2.01, 0.74, 44.9], [-3.64, 4.39, 44.81], [-7.38, -0.09, 43.95], [-9.0, 3.56, 43.85], [-5.74, 3.3, 43.62], [-11.09, -0.26, 43.54], [-1.48, 3.06, 43.5], [-12.63, -2.79, 43.25], [-9.15, 0.93, 43.14], [-12.63, 1.31, 43.05], [-5.72, 1.21, 42.97], [-1.84, 1.13, 42.9], [-3.84, 4.08, 42.82], [-10.71, -2.13, 42.82], [-7.32, 4.33, 42.71], [-3.72, 1.97, 42.58], [-2.32, 5.45, 42.37], [-5.3, -0.73, 42.21], [-10.61, 2.13, 42.15], [-7.58, 1.91, 42.04], [-9.09, -0.95, 41.95], [-0.08, 4.22, 40.98], [-1.59, 1.37, 40.89], [-11.26, -2.0, 40.78], [-3.87, 4.0, 40.72], [-6.85, 4.11, 40.56], [-5.45, 1.3, 40.35], [-1.85, 5.23, 40.22], [-11.16, 2.26, 40.11], [-5.32, -0.81, 40.11], [-7.33, 2.14, 40.02], [-3.45, 2.06, 39.96], [-9.24, -1.18, 39.88], [-0.02, 2.34, 39.79], [-9.24, 2.91, 39.68], [-7.69, 0.21, 39.42], [-10.78, 0.39, 39.39], [-3.43, -0.03, 39.31], [-0.16, 6.0, 39.07], [-1.79, 3.36, 38.98], [-5.53, -1.12, 38.12], [-7.15, 2.53, 38.02], [-3.89, 2.28, 37.79], [-9.24, -1.29, 37.71], [-12.33, -1.11, 37.67], [-10.78, 2.47, 37.41], [-7.3, -0.1, 37.3], [-10.78, 0.28, 37.22], [-3.87, 0.18, 37.14], [-12.7, -3.04, 37.07], [-1.99, 3.06, 36.99], [-8.86, 3.13, 36.99], [-5.47, 3.3, 36.88], [-1.87, 0.94, 36.75], [-0.47, 4.43, 36.54], [-3.45, 4.53, 36.38], [-8.76, 1.1, 36.32], [-5.73, 0.88, 36.21], [-7.24, 4.31, 36.12], [-10.91, 0.06, 35.16], [-12.43, -2.83, 35.06], [-9.37, 3.27, 34.92], [-2.06, 2.94, 34.9], [-5.05, 3.07, 34.74], [-3.61, 0.24, 34.54], [-12.7, 1.06, 34.42], [-9.33, 1.22, 34.3], [-3.51, 4.41, 34.27], [-5.48, 1.12, 34.22], [-1.61, 0.99, 34.2], [-7.4, 4.11, 34.0], [-10.84, -1.86, 33.93], [-7.45, 1.86, 33.68], [-5.84, -0.8, 33.66], [-8.97, -0.61, 33.44], [-1.61, 5.15, 33.5], [-11.01, 1.92, 33.26], [-12.56, -0.8, 33.25], [-3.81, 4.05, 32.27], [-5.25, 1.53, 32.26], [-1.94, 1.22, 32.11], [-7.22, 3.94, 31.81], [-10.44, -2.14, 31.72], [-9.06, 1.61, 31.24], [-5.41, -0.95, 31.53], [-9.08, -0.6, 31.23], [-2.03, 5.37, 31.35], [-10.98, 2.22, 31.23], [-0.18, 2.11, 31.27], [-7.0, 2.04, 31.29], [-3.56, 2.15, 31.1], [-0.04, 0.02, 30.85], [-11.32, 0.24, 30.82], [-1.63, 3.39, 30.67], [-7.09, 0.09, 30.82], [-3.75, -0.03, 30.6], [-5.45, 2.75, 29.89]], "relaxed_positions_A": [[-9.08, 1.04, 7.8], [-10.89, -0.01, 9.23], [-10.89, 2.09, 10.67], [-9.07, 1.05, 13.68], [-10.89, 0.0, 15.12], [-10.89, 2.1, 16.55], [-9.07, 1.05, 19.57], [-10.89, 0.0, 21.0], [-10.89, 2.1, 22.44], [-9.08, 1.01, 25.43], [-10.93, -0.0, 26.85], [-10.97, 2.11, 28.27], [-5.45, 1.04, 7.8], [-7.27, -0.01, 9.23], [-7.26, 2.09, 10.67], [-5.44, 1.05, 13.68], [-7.26, 0.0, 15.12], [-7.26, 2.1, 16.55], [-5.44, 1.05, 19.57], [-7.26, 0.0, 21.0], [-7.26, 2.1, 22.44], [-5.5, 1.26, 25.76], [-7.27, -0.04, 26.89], [-7.68, 1.96, 28.44], [-7.26, 4.18, 7.8], [-9.08, 3.13, 9.23], [-9.08, -1.06, 10.67], [-7.26, 4.19, 13.68], [-9.07, 3.14, 15.12], [-9.07, -1.05, 16.55], [-7.26, 4.19, 19.57], [-9.07, 3.14, 21.0], [-9.07, -1.05, 22.44], [-7.15, 4.11, 25.68], [-9.09, 3.15, 26.78], [-9.16, -1.09, 28.37], [-1.82, 1.04, 7.8], [-3.64, -0.01, 9.23], [-3.63, 2.09, 10.67], [-1.81, 1.05, 13.68], [-3.63, 0.0, 15.12], [-3.63, 2.1, 16.55], [-1.81, 1.05, 19.57], [-3.63, 0.0, 21.0], [-3.63, 2.1, 22.44], [-1.85, 1.02, 25.32], [-3.66, -0.06, 26.78], [-3.25, 1.95, 28.34], [-3.63, 4.18, 7.8], [-5.45, 3.13, 9.23], [-5.45, -1.06, 10.67], [-3.63, 4.19, 13.68], [-5.44, 3.14, 15.12], [-5.44, -1.05, 16.55], [-3.63, 4.19, 19.57], [-5.44, 3.14, 21.0], [-5.44, -1.05, 22.44], [-3.82, 4.1, 25.59], [-5.48, 3.03, 27.92], [-5.44, -0.83, 28.43], [-10.89, -2.1, 7.8], [-0.01, 6.27, 9.23], [-0.0, 2.09, 10.67], [-10.89, -2.1, 13.68], [0.0, 0.0, 15.12], [0.0, 2.1, 16.55], [-10.89, -2.1, 19.57], [0.0, 0.0, 21.0], [0.0, 2.1, 22.44], [-10.9, -2.07, 25.38], [-0.04, 0.01, 26.75], [-0.01, 2.06, 28.22], [-0.0, 4.18, 7.8], [-1.82, 3.13, 9.23], [-1.82, 5.23, 10.67], [0.0, 4.19, 13.68], [-1.81, 3.14, 15.12], [-1.81, 5.24, 16.55], [0.0, 4.19, 19.57], [-1.81, 3.14, 21.0], [-1.81, 5.24, 22.44], [-12.65, 1.04, 25.34], [-1.85, 3.18, 26.68], [-1.79, 5.2, 28.19], [-3.7, 0.16, 52.67], [-5.38, 3.29, 52.46], [-2.14, 3.17, 52.21], [-7.46, -0.09, 52.41], [-10.46, -0.17, 52.18], [-9.15, 3.2, 52.16], [-5.53, 1.11, 51.88], [-2.22, 1.2, 51.63], [-8.93, 1.12, 51.68], [-10.9, -2.1, 51.66], [-7.09, 4.19, 51.63], [-0.24, 3.91, 51.56], [-3.76, 4.45, 51.64], [-0.12, 1.7, 51.8], [-11.45, 2.24, 51.2], [-1.72, 5.6, 51.05], [-7.18, 2.04, 50.86], [-3.93, 1.72, 50.6], [-5.45, -0.83, 50.65], [-9.29, 0.92, 49.7], [-10.86, -1.8, 49.66], [-7.58, 4.37, 49.46], [-0.2, 3.86, 49.4], [-3.39, 4.13, 49.34], [-1.71, 1.43, 49.22], [-11.02, 1.96, 48.99], [-1.83, 5.47, 48.9], [-7.55, 2.27, 48.76], [-3.69, 2.21, 48.7], [-5.62, -1.16, 48.66], [-12.53, -1.11, 48.59], [-9.14, -0.93, 48.51], [-5.57, 3.02, 48.33], [-4.1, 0.21, 48.16], [-7.11, 0.32, 48.02], [-12.49, 3.14, 47.98], [-9.43, 2.93, 47.86], [-10.93, 0.04, 47.76], [-1.92, 5.25, 46.8], [-3.43, 2.39, 46.71], [-0.4, 2.17, 46.59], [-5.71, -1.26, 46.53], [-8.69, -1.16, 46.37], [-7.29, 2.33, 46.16], [-3.69, -0.03, 46.04], [-0.3, 0.14, 45.93], [-7.17, 0.21, 45.93], [-9.17, 3.17, 45.84], [-5.29, 3.09, 45.77], [-11.08, -0.15, 45.69], [-1.86, 3.37, 45.61], [-11.08, -2.35, 45.5], [-9.54, 1.24, 45.24], [-12.62, 1.42, 45.2], [-5.27, 0.99, 45.13], [-2.01, 0.74, 44.89], [-3.63, 4.39, 44.8], [-7.37, -0.09, 43.93], [-8.99, 3.55, 43.84], [-5.73, 3.3, 43.6], [-11.09, -0.26, 43.53], [-1.47, 3.06, 43.49], [-12.63, -2.79, 43.23], [-9.14, 0.93, 43.12], [-12.63, 1.31, 43.04], [-5.71, 1.21, 42.96], [-1.83, 1.13, 42.89], [-3.84, 4.08, 42.81], [-10.71, -2.13, 42.81], [-7.31, 4.32, 42.69], [-3.71, 1.97, 42.57], [-2.31, 5.45, 42.36], [-5.29, -0.73, 42.2], [-10.6, 2.13, 42.14], [-7.57, 1.9, 42.02], [-9.08, -0.95, 41.93], [-0.07, 4.22, 40.97], [-1.58, 1.37, 40.88], [-11.25, -2.0, 40.76], [-3.86, 4.0, 40.7], [-6.84, 4.1, 40.54], [-5.44, 1.3, 40.33], [-1.84, 5.23, 40.21], [-11.15, 2.26, 40.09], [-5.32, -0.81, 40.1], [-7.32, 2.14, 40.01], [-3.44, 2.06, 39.94], [-9.23, -1.18, 39.86], [-0.01, 2.34, 39.78], [-9.23, 2.91, 39.67], [-7.69, 0.21, 39.41], [-10.77, 0.39, 39.37], [-3.42, -0.04, 39.3], [-0.16, 6.0, 39.06], [-1.78, 3.36, 38.97], [-5.52, -1.12, 38.1], [-7.14, 2.53, 38.01], [-3.88, 2.27, 37.77], [-9.24, -1.29, 37.7], [-12.33, -1.11, 37.66], [-10.78, 2.47, 37.4], [-7.29, -0.1, 37.29], [-10.78, 0.28, 37.21], [-3.86, 0.18, 37.13], [-12.69, -3.04, 37.06], [-1.99, 3.05, 36.98], [-8.86, 3.13, 36.98], [-5.46, 3.3, 36.86], [-1.86, 0.94, 36.74], [-0.46, 4.42, 36.53], [-3.44, 4.53, 36.37], [-8.75, 1.1, 36.31], [-5.72, 0.88, 36.19], [-7.23, 4.31, 36.1], [-10.9, 0.06, 35.15], [-12.42, -2.82, 35.05], [-9.37, 3.26, 34.92], [-2.06, 2.93, 34.89], [-5.04, 3.07, 34.74], [-3.6, 0.24, 34.54], [-12.69, 1.05, 34.4], [-9.33, 1.22, 34.28], [-3.5, 4.41, 34.26], [-5.47, 1.11, 34.21], [-1.6, 0.98, 34.2], [-7.39, 4.12, 33.99], [-10.83, -1.86, 33.91], [-7.44, 1.86, 33.68], [-5.83, -0.8, 33.64], [-8.96, -0.6, 33.43], [-1.61, 5.15, 33.49], [-11.01, 1.91, 33.25], [-12.55, -0.8, 33.24], [-3.8, 4.04, 32.27], [-5.25, 1.55, 32.26], [-1.94, 1.21, 32.11], [-7.22, 3.94, 31.81], [-10.4, -2.16, 31.73], [-9.06, 1.6, 31.25], [-5.41, -0.97, 31.51], [-9.07, -0.61, 31.22], [-2.02, 5.36, 31.35], [-10.96, 2.22, 31.23], [-0.18, 2.1, 31.26], [-7.01, 2.03, 31.31], [-3.55, 2.14, 31.1], [-0.03, 0.02, 30.86], [-11.32, 0.24, 30.84], [-1.63, 3.38, 30.68], [-7.08, 0.09, 30.82], [-3.76, -0.03, 30.62], [-5.46, 2.78, 29.9]], "largest_force_eV_per_A": 0.049}, "run_times": ["structure search with the learned potential PET-MAD and D3 (236 atoms): 916 s on 16 vCPUs (AMD EPYC).", "r²SCAN+rVV10 potentials and edges of a bulk crystal in our DFT code, 2 runs (3 to 38 atoms): 5 to 14 s each on 16 vCPUs (AMD EPYC).", "HSE06 band edges of a bulk crystal in our DFT code (3 atoms): 8 s on 16 vCPUs (AMD EPYC).", "HSE06 band edges of a bulk crystal in our DFT code (38 atoms): 17 s on 60 vCPUs (AMD EPYC).", "r²SCAN+rVV10 relaxation of a slab in our DFT code, 5 runs (84 to 236 atoms): 51 to 1,734 s each on 16 vCPUs (AMD EPYC, Intel Xeon).", "r²SCAN+rVV10 single point of a slab in our DFT code, 5 runs (84 to 236 atoms): 52 to 1,104 s each on 16 vCPUs (AMD EPYC, Intel Xeon)."]}